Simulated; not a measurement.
{"series": "Local modes of B_Si–F_C in 4H-SiC, by charge", "what_changes": "the charge", "about": "These values are gathered from the members' own records, and the series may have further members that aren't given here. A pair of members is compared in the methods that have both. The methods disagree on it if two put it in opposite orders, each by more than any stated margin, and it's otherwise too close to tell if one is within that margin. Signs are counted likewise. A percentage is null where the mean size is within the margin. Agreement between methods doesn't show that they're right.", "quantities": [{"quantity": "the harmonic wavenumber of the highest local vibrational mode of the defect's light atoms and their neighbours, in cm⁻¹", "methods_and_checks": ["Plane-wave PAW DFT in VASP, by finite displacements, in cells of 64 to 224 sites. Each method relaxes the defect itself, on one fixed lattice. A mode counts as local only outside the host's phonon bands, so a defect with none may still vibrate faster than one whose mode lies in a gap between them. Another method's value is for the mode that is highest in r²SCAN, though it may not be that method's own highest. It's r²SCAN's value times their ratio, which may be from a smaller cell or fewer k-points. A small v is a vacancy. For modes of heavier atoms, r²SCAN passed a check against 45 measured lines in semiconductors, with none in an oxide. It found no mode for one. Its harmonic values of the rest were 2.0% off on average and 9% at worst, and its changes between defects in one host were 8% off, with the right sign in 269 of the 270 that were over 3%. HSE06 was about 2% off, and PBEsol and RPBE 3 to 4% too low."], "members": [{"member": "0", "note": "In r²SCAN it lies in the gap between the host's phonon bands, from 627 to 740 cm⁻¹. It's mostly a motion of the atoms about the light ones.", "r²SCAN": 719.0, "HSE06": 724.0, "PBEsol": 708.0, "RPBE": 712.0}, {"member": "+2", "note": "In r²SCAN it lies in the gap between the host's phonon bands, from 627 to 740 cm⁻¹. It's mostly a motion of the atoms about the light ones.", "r²SCAN": 699.0, "HSE06": 704.0, "PBEsol": 693.0, "RPBE": 699.0}], "agreement": {"margin": 10.0, "all methods": {"on_each_member's_sign": {"agree": 2, "disagree": 0}, "on_each_pair's_order": {"agree": 1, "disagree": 0}}, "HSE06 against r²SCAN": {"on_each_member's_sign": {"agree": 2, "disagree": 0}, "on_each_pair's_order": {"agree": 1, "disagree": 0}, "mean_difference": 5.0, "mean_absolute_difference_as_percent_of_the_mean_size": 0.7, "mean_absolute_difference_in_changes_between_members_as_percent_of_their_mean_size": 0.0}, "PBEsol against r²SCAN": {"on_each_member's_sign": {"agree": 2, "disagree": 0}, "on_each_pair's_order": {"agree": 1, "disagree": 0}, "mean_difference": -8.5, "mean_absolute_difference_as_percent_of_the_mean_size": 1.2, "mean_absolute_difference_in_changes_between_members_as_percent_of_their_mean_size": 25.0}, "RPBE against r²SCAN": {"on_each_member's_sign": {"agree": 2, "disagree": 0}, "on_each_pair's_order": {"agree": 1, "disagree": 0}, "mean_difference": -3.5, "mean_absolute_difference_as_percent_of_the_mean_size": 0.5, "mean_absolute_difference_in_changes_between_members_as_percent_of_their_mean_size": 35.0}}}]}